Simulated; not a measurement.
{"series": "Reactions with Si2H6 in the gas: exchange of ligands, by its Si–H, at a precursor's CH3CH(CH3)O", "what_changes": "the precursor, which may be a fragment of one or the product of its earlier exchanges, and may never have been made", "about": "These values are gathered from the members' own records, and the series may have further members that aren't given here. A pair of members is compared in the methods that have both. The methods disagree on it if two put it in opposite orders, each by more than any stated margin, and it's otherwise too close to tell if one is within that margin. Signs are counted likewise. A percentage is null where the mean size is within the margin. Agreement between methods doesn't show that they're right.", "quantities": [{"quantity": "the reaction's enthalpy at 298 K, in kJ/mol", "methods_and_checks": ["Single points in def2-TZVPD in PySCF, on ωB97X-D3(BJ) structures (or in a few cases ωB97X-V's) that the learned potential OrbMol-v2 proposed, with harmonic thermal terms. Each is one reaction of free molecules in the gas, which was listed by rule, and the pair may react faster in another way. Against measurements on small molecules, ωB97M-V missed three of our five marks. Its reaction enthalpies are off by 7 kJ/mol on average (8%) in 27 cases with no transition metal, which passed, and by 20 (24%) in 14 with one, which missed. Its 16 rates of abstraction are off threefold on average, which passed. Its 12 other rates are off twentyfold, and their changes between like cases by 106%, which missed. The worst are its only two of transition metals: Ti(NMe2)4 with NH3 is ten million times too slow, for no known reason, and Fe(CO)4 with H2, which changes spin, 20,000 times too fast. Its 20 activation energies are off by 7 kJ/mol (42%), which missed. In that order CCSD(T), which lacks that Ti case, is off by 6%, 16%, elevenfold, eightfold and 21%. Four more cases have no calculated rate. Nearly all the rates are of silanes and germanes, and none is of Mo, W, Ru, Rh or Ir, nor of an exchange between centres, a silylation, an addition to an oxo or a transfer of O."], "members": [{"member": "Al(CH3CH(CH3)O)(CH3)2 + Si2H6 → AlH(CH3)2 + CH3CH(CH3)OSiH2SiH3", "note": "Its own record has doubts.", "ωB97M-V": 61.8, "PW6B95-D3(BJ)": 62.2, "PBE0-D3(BJ)": 62.4, "r²SCAN-D4": 65.9}, {"member": "Ti(CH3CH(CH3)O)4 + Si2H6 → TiH(CH3CH(CH3)O)3 + CH3CH(CH3)OSiH2SiH3", "ωB97M-V": 65.0, "PW6B95-D3(BJ)": 73.0, "PBE0-D3(BJ)": 74.5, "r²SCAN-D4": 79.7}], "agreement": {"margin": 4.0, "all methods": {"on_each_member's_sign": {"agree": 2, "disagree": 0}, "on_each_pair's_order": {"agree": 0, "disagree": 0, "too_close_to_tell": 1}}, "PW6B95-D3(BJ) against ωB97M-V": {"on_each_member's_sign": {"agree": 2, "disagree": 0}, "on_each_pair's_order": {"agree": 0, "disagree": 0, "too_close_to_tell": 1}, "mean_difference": 4.2, "mean_absolute_difference_as_percent_of_the_mean_size": 6.6, "mean_absolute_difference_in_changes_between_members_as_percent_of_their_mean_size": null}, "PBE0-D3(BJ) against ωB97M-V": {"on_each_member's_sign": {"agree": 2, "disagree": 0}, "on_each_pair's_order": {"agree": 0, "disagree": 0, "too_close_to_tell": 1}, "mean_difference": 5.05, "mean_absolute_difference_as_percent_of_the_mean_size": 8.0, "mean_absolute_difference_in_changes_between_members_as_percent_of_their_mean_size": null}, "r²SCAN-D4 against ωB97M-V": {"on_each_member's_sign": {"agree": 2, "disagree": 0}, "on_each_pair's_order": {"agree": 0, "disagree": 0, "too_close_to_tell": 1}, "mean_difference": 9.4, "mean_absolute_difference_as_percent_of_the_mean_size": 14.8, "mean_absolute_difference_in_changes_between_members_as_percent_of_their_mean_size": null}}}, {"quantity": "the enthalpy of the fastest path's highest saddle over the free reactants at 298 K, in kJ/mol", "methods_and_checks": ["Single points in def2-TZVPD in PySCF, on ωB97X-D3(BJ) structures (or in a few cases ωB97X-V's) that the learned potential OrbMol-v2 proposed, with harmonic thermal terms. Each is one reaction of free molecules in the gas, which was listed by rule, and the pair may react faster in another way. Against measurements on small molecules, ωB97M-V missed three of our five marks. Its reaction enthalpies are off by 7 kJ/mol on average (8%) in 27 cases with no transition metal, which passed, and by 20 (24%) in 14 with one, which missed. Its 16 rates of abstraction are off threefold on average, which passed. Its 12 other rates are off twentyfold, and their changes between like cases by 106%, which missed. The worst are its only two of transition metals: Ti(NMe2)4 with NH3 is ten million times too slow, for no known reason, and Fe(CO)4 with H2, which changes spin, 20,000 times too fast. Its 20 activation energies are off by 7 kJ/mol (42%), which missed. In that order CCSD(T), which lacks that Ti case, is off by 6%, 16%, elevenfold, eightfold and 21%. Four more cases have no calculated rate. Nearly all the rates are of silanes and germanes, and none is of Mo, W, Ru, Rh or Ir, nor of an exchange between centres, a silylation, an addition to an oxo or a transfer of O."], "members": [{"member": "Al(CH3CH(CH3)O)(CH3)2 + Si2H6 → AlH(CH3)2 + CH3CH(CH3)OSiH2SiH3", "note": "Its own record has doubts.", "ωB97M-V": 1.7, "PW6B95-D3(BJ)": -5.8, "PBE0-D3(BJ)": -6.0, "r²SCAN-D4": -1.8}, {"member": "Ti(CH3CH(CH3)O)4 + Si2H6 → TiH(CH3CH(CH3)O)3 + CH3CH(CH3)OSiH2SiH3", "ωB97M-V": 41.9, "PW6B95-D3(BJ)": 36.3, "PBE0-D3(BJ)": 38.1, "r²SCAN-D4": 43.8}], "agreement": {"margin": 4.0, "all methods": {"on_each_member's_sign": {"agree": 1, "disagree": 0, "too_close_to_tell": 1}, "on_each_pair's_order": {"agree": 1, "disagree": 0}}, "PW6B95-D3(BJ) against ωB97M-V": {"on_each_member's_sign": {"agree": 1, "disagree": 0, "too_close_to_tell": 1}, "on_each_pair's_order": {"agree": 1, "disagree": 0}, "mean_difference": -6.55, "mean_absolute_difference_as_percent_of_the_mean_size": 30.0, "mean_absolute_difference_in_changes_between_members_as_percent_of_their_mean_size": 4.7}, "PBE0-D3(BJ) against ωB97M-V": {"on_each_member's_sign": {"agree": 1, "disagree": 0, "too_close_to_tell": 1}, "on_each_pair's_order": {"agree": 1, "disagree": 0}, "mean_difference": -5.75, "mean_absolute_difference_as_percent_of_the_mean_size": 26.4, "mean_absolute_difference_in_changes_between_members_as_percent_of_their_mean_size": 9.7}, "r²SCAN-D4 against ωB97M-V": {"on_each_member's_sign": {"agree": 1, "disagree": 0, "too_close_to_tell": 1}, "on_each_pair's_order": {"agree": 1, "disagree": 0}, "mean_difference": -0.8, "mean_absolute_difference_as_percent_of_the_mean_size": 12.4, "mean_absolute_difference_in_changes_between_members_as_percent_of_their_mean_size": 13.4}}}]}